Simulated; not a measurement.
{"material": "amorphous Si₆₂Mg₃₈ oxide", "family": "silicate, aluminate and oxynitride glasses", "design": {"Al": 0, "Mg": 38, "Sr": 0, "La": 0, "Y": 0, "Sc": 0, "Ta": 0, "Ti": 0, "nitrogen": 0}, "nominal_atomic_percent": {"Si": 23.66, "Mg": 14.5, "O": 61.83}, "method": "One small cell of this glass, which a learned potential quenched from the melt. r²SCAN in the DFT code relaxed the atoms without spin, in a cell whose volume the potential had set, and HSE06 was run on the result. A gap lies between a cell's highest filled and lowest empty levels at Γ, so tail and defect states count. The formation energy is from the elements' crystals and O₂ and N₂ molecules, with no correction. The quench is many orders of magnitude faster than any real melt's, and the glass has no hydrogen or pores, so a deposited film may be denser or lighter. This composition may crystallise or unmix when it is really melted.", "check_against_measurements": "None of these values has been checked against measurements.", "atoms_in_the_cell": {"Mg": 12, "O": 50, "Si": 19}, "shows_crystalline_order": false, "formation_energy_ev_per_atom": -2.915, "r2scan_gap_ev": 4.222, "hse06_gap_ev": 5.322, "relaxation": {"converged": true, "steps": 5, "energy_change_ev": -0.075, "largest_force_left_ev_per_angstrom": 0.053}, "structure_from_the_learned_potential": {"cubic_cell_side_angstrom": 10.278, "positions_angstrom": {"Mg": [[5.93, 9.44, 5.927], [7.952, 8.661, 8.345], [2.15, 10.117, 0.615], [9.273, 3.386, 3.564], [4.54, 1.62, 6.955], [9.599, 1.552, 0.618], [6.902, 1.874, 8.883], [7.862, 8.408, 3.878], [1.592, 2.514, 5.613], [0.136, 8.156, 5.621], [1.015, 7.555, 2.855], [4.455, 1.637, 0.584]], "O": [[4.724, 7.421, 1.92], [2.121, 1.155, 4.184], [0.815, 6.295, 9.085], [0.835, 8.667, 0.984], [6.428, 9.338, 2.137], [2.547, 1.993, 7.302], [8.589, 9.965, 0.841], [8.977, 3.208, 1.741], [7.386, 5.038, 6.149], [5.223, 10.218, 7.784], [6.836, 7.791, 6.954], [4.63, 6.039, 6.278], [10.1, 9.188, 7.272], [2.618, 1.614, 10.064], [2.281, 6.302, 2.17], [1.167, 6.677, 4.76], [4.291, 5.065, 0.891], [8.692, 7.211, 5.256], [4.177, 1.722, 2.531], [9.031, 7.829, 9.901], [5.867, 8.292, 4.287], [6.788, 4.458, 0.688], [8.76, 6.41, 7.849], [0.472, 1.111, 8.839], [3.12, 5.462, 8.256], [2.793, 4.41, 5.262], [5.085, 3.031, 9.561], [4.36, 7.805, 8.312], [6.39, 2.551, 7.112], [0.817, 0.827, 1.848], [8.231, 0.336, 8.325], [4.429, 5.541, 3.566], [5.35, 3.749, 5.154], [3.964, 9.712, 10.184], [5.606, 5.546, 8.845], [0.461, 3.952, 4.596], [6.379, 1.053, 0.362], [3.783, 9.536, 3.137], [4.578, 0.751, 5.17], [9.726, 1.382, 3.922], [9.115, 5.265, 0.044], [0.62, 9.277, 3.989], [1.314, 3.646, 8.972], [7.89, 2.715, 4.978], [0.91, 5.061, 6.839], [8.468, 2.766, 9.626], [9.105, 7.853, 2.398], [6.435, 8.879, 9.736], [7.784, 10.195, 5.122], [9.751, 1.431, 6.416]], "Si": [[5.13, 8.616, 2.903], [9.523, 8.564, 1.031], [6.768, 3.551, 5.929], [1.839, 2.11, 8.778], [3.834, 6.05, 2.11], [8.3, 3.928, 0.449], [9.506, 6.387, 9.275], [4.481, 6.254, 7.906], [4.902, 9.179, 9.01], [5.391, 4.497, 10.117], [4.317, 4.993, 5.055], [1.286, 5.17, 5.254], [8.66, 1.243, 5.182], [1.574, 5.1, 8.311], [0.779, 0.49, 3.409], [6.909, 9.89, 0.699], [9.725, 0.402, 7.737], [7.833, 6.589, 6.482], [3.78, 0.818, 3.762]]}}, "structure_relaxed_by_dft": {"cubic_cell_side_angstrom": 10.278, "positions_angstrom": {"Mg": [[5.922, 9.432, 5.918], [7.944, 8.646, 8.364], [2.16, 10.079, 0.6], [9.296, 3.406, 3.566], [4.528, 1.599, 6.965], [9.616, 1.575, 0.613], [6.908, 1.86, 8.892], [7.848, 8.397, 3.859], [1.61, 2.525, 5.59], [0.141, 8.177, 5.607], [1.022, 7.549, 2.851], [4.447, 1.671, 0.604]], "O": [[4.724, 7.422, 1.9], [2.113, 1.147, 4.188], [0.827, 6.285, 9.1], [0.83, 8.666, 1.013], [6.417, 9.348, 2.151], [2.534, 2.007, 7.29], [8.583, 9.956, 0.845], [8.993, 3.238, 1.74], [7.384, 5.046, 6.171], [5.228, 10.199, 7.797], [6.852, 7.803, 6.937], [4.636, 6.049, 6.287], [10.089, 9.194, 7.248], [2.611, 1.585, 10.042], [2.292, 6.306, 2.173], [1.182, 6.69, 4.768], [4.282, 5.053, 0.89], [8.705, 7.198, 5.245], [4.157, 1.729, 2.537], [9.056, 7.824, 9.898], [5.865, 8.274, 4.287], [6.782, 4.434, 0.691], [8.771, 6.448, 7.845], [0.45, 1.105, 8.829], [3.129, 5.44, 8.275], [2.81, 4.431, 5.263], [5.074, 3.027, 9.549], [4.352, 7.794, 8.33], [6.397, 2.535, 7.11], [0.826, 0.842, 1.836], [8.215, 0.323, 8.323], [4.444, 5.568, 3.565], [5.354, 3.766, 5.161], [3.985, 9.708, 10.206], [5.614, 5.529, 8.839], [0.481, 3.96, 4.614], [6.376, 1.065, 0.372], [3.78, 9.523, 3.14], [4.567, 0.75, 5.169], [9.717, 1.408, 3.909], [9.101, 5.258, 0.028], [0.59, 9.287, 3.961], [1.309, 3.635, 8.981], [7.889, 2.739, 4.968], [0.926, 5.066, 6.847], [8.475, 2.754, 9.64], [9.089, 7.817, 2.393], [6.437, 8.875, 9.752], [7.777, 10.206, 5.108], [9.728, 1.436, 6.413]], "Si": [[5.123, 8.608, 2.9], [9.518, 8.555, 1.041], [6.762, 3.556, 5.941], [1.828, 2.098, 8.769], [3.838, 6.054, 2.102], [8.292, 3.92, 0.447], [9.515, 6.379, 9.274], [4.484, 6.24, 7.914], [4.904, 9.165, 9.028], [5.389, 4.491, 10.118], [4.33, 5.021, 5.048], [1.307, 5.187, 5.267], [8.649, 1.25, 5.172], [1.581, 5.087, 8.327], [0.767, 0.506, 3.4], [6.896, 9.902, 0.71], [9.704, 0.399, 7.723], [7.847, 6.601, 6.476], [3.78, 0.805, 3.752]]}}, "run_times": ["a learned potential's quench at 7 K/ps in LAMMPS, 4 melts to a run, 4 runs (398 to 401 atoms): 5,497 to 5,603 s each on 4 vCPUs (AMD EPYC).", "a learned potential's quench of 6 small cells in LAMMPS (81 atoms): 193 s on 4 vCPUs (AMD EPYC).", "r²SCAN relaxation, 6 runs (79 to 81 atoms): 34 to 77 s each on 16 vCPUs (Intel Xeon).", "r²SCAN single point, 6 runs (79 to 81 atoms): 8 to 13 s each on 16 vCPUs (Intel Xeon).", "HSE06 single point, 6 runs (79 to 81 atoms): 16 to 36 s each on 16 vCPUs (Intel Xeon)."]}